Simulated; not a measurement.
{"film": "amorphous In–Mg oxide (In:Mg = 5:1)", "defect": "one H in an oxygen vacancy", "series": "Single H atoms in oxygen vacancies in amorphous In–Mg oxide (In:Mg = 5:1), from site to site", "method": "Plane-wave PAW DFT in our DFT code, at the one k-point (¼, ¼, ¼) and at the film's own fixed lattice. r²SCAN found the structures, with the middle of a smooth cutoff at 330 eV in the searches and then at 540 eV. HSE06, DD-PBE0 and HISS are single points at those structures, at 510 eV. DD-PBE0 has 1/ε∞ = 0.254 of exact exchange, by the film's calculated ε∞, and HISS is a double range-separated hybrid. An even number of electrons was relaxed without spin, and then tested for a lower magnetic state in r²SCAN, but in the hybrids only at saddles with a narrow gap. \"HSE06, relaxed\" is no single point, but has each structure converged again in HSE06. At each charge DFT relaxed starting structures about the site, and for a full shell that stayed there a learned potential proposed more. The lowest form at the site was taken, which needn't be the lowest in the cell. Where hops were searched, it then settled, step by step, into any lower minimum that it reaches with its electrons kept, either over less than 0.2 eV or, if that minimum is no hop away, by a way no higher than its lowest hop. Values are for the settled form unless they say otherwise. Only forms with the H on metal were searched, and a hydroxyl beside trapped electrons may lie lower, as one did by 1.1 eV in r²SCAN in a cell of amorphous SnO₂. Further electrons count as the defect's if a metal within 4.2 Å of the H has a good share of them, so their trap may be a new bond beside it. Some starts at −1 moved metals, an O or the H by 1 to 3 Å to make room for one, and how fast such a form arises is unknown. The learned potential followed up only the first round of those starts, and only where that gave a new or lower form. A hop moves an O or H by over 1.5 Å to another site, or changes what an H is bonded to. It keeps any trapped electrons at every minimum and saddle on its way, and in r²SCAN has a barrier back of at least 0.15 eV. Its barrier is r²SCAN's highest saddle over the start, with no zero-point energy or correction for images. Where it has several, those within 0.1 eV of that one were tested too, and some lower ones, as where its prefactor is large. Its rate adds the waiting time over any of them that lengthens the wait by a quarter or more in some method. An untested one may still be the slowest. A rate is along that one way, and counts no time in any minimum but the start. A hop's end may fall further. A single hop may be undone, so these aren't the activation energies of diffusion. Climbing-image nudged elastic bands (NEBs) ran towards the likeliest neighbouring minima. A saddle was sought at each hump, and any that converged was relaxed down both sides, until saddles, or NEBs with no hump, joined the two ends, or a few rounds had run. The lowest hops found are given, with each sort of end in turn. Rates are from harmonic transition-state theory with quantum modes and no thermal expansion, times Skodje and Truhlar's tunnelling factor for a parabolic barrier. A prefactor is one saddle's rate divided by exp(−barrier/kT), so it includes the zero-point energy, which the barrier leaves out. Every method's rate has r²SCAN's prefactor, in which any other mode within 15 cm⁻¹ of zero counts as 15. The modes are the whole cell's, at the lower cutoff. Structures and charges are r²SCAN's. A metal counts as bonded to O and to H within 2.65 and 2.45 Å for In and 2.65 and 2.45 Å for Mg. A bond to O is broken or made if it passes that by 0.15 Å on both sides. Coordinates are in Å from the O, the vacant site, the H or the middle of two H.", "film's_making": "The film is modelled by 6 cubic and periodic cells of 145 atoms, with no surface and no hydrogen of their own. They're fully oxidised (In at +3, Mg at +2), so no cation dopes them, and they have no carriers. A learned potential cooled each from a melt, at 30 K/ps from 1,900 to 700 K, at no pressure. Its cations began mixed at random, and cells so small can't show whether they would separate. 2 more of this film's cells were dropped for beginning to crystallise. r²SCAN relaxed the cells to zero pressure, though a cube keeps a shear stress, mostly of 1 to 2 GPa, and aged them: it put a vacancy (neutral, and +2) or a proton at each O, or a hydride beside each metal atom, relaxed, undid that and relaxed again, and kept forms that were over 0.04 eV lower with no O–O or metal–metal bond. A wider search can still find lower ones. A sputtered or ALD film isn't made so, and its structure may differ.", "known_errors": "A random sample of defects was repeated, across some tens of amorphous oxides of In or Sn with various other cations. At the same structures, 55 r²SCAN barriers differed in VASP by 0.04 eV (root mean square; 5% of their mean). Against the RPA at the same structures, 227 barriers differed by 14% of their mean in r²SCAN, 8% in HSE06, 7% in DD-PBE0 and 18% in HISS (root mean squares). On average r²SCAN's were 7% lower, and HISS's 7% higher. The following tests are of the same methods in amorphous In–Ga–Zn oxides, and not in this film. At 34 sites r²SCAN's search was repeated with twice the effort and another seed. Of their 50 lowest barriers, 37 stayed within 0.05 eV. The rest moved by a median of 24%, and three several-fold, mostly as the defect began in another form. At the full cutoff and with opposite finite differences, 12 hops' r²SCAN prefactors moved by 0.08 of a decade (root mean square; 20%), but the harmonic approximation itself wasn't tested. Converged again in cells eight times as large, in r²SCAN at the lower cutoff, 61 barriers moved by 0.10 eV (root mean square; 12% of their mean), and most where the defect rearranges the film widely. Nine more had saddles whose filled level lay over r²SCAN's conduction edge or within 0.3 eV of it, and at least four of those ionised. Even with their electrons kept at the defect, the nine fell by 25% on average (17% in HSE06 at those structures), and two by over 75%.", "lab_check": "Nothing that this method gives for defects in this film has been checked against measurements. Against six measured amorphous oxides with Sn or Mg, HSE06's gaps were on average 31% too narrow, and HISS's and DD-PBE0's 12 and 15% off (root mean squares). What follows is of the same method in oxides of In, Ga and Zn alone. We found no measured barrier or rate that is known to be this defect's, so these values are unchecked. Models of films' anneals and transistors' drift that were built on like calculations have missed their tests against measurements.", "cell": {"atoms": "In50 Mg10 O85", "side_Å": 12.32, "film's_density_g/cm³": 6.47}, "site": "cell 5, site 135 (In3Mg), an O that was chosen at random, apart from its cell's others", "charges": [{"charge": "+1", "start": {"vacant_O_site_in_the_perfect_film": {"its_metals_(and_how_many_O_each_has)": "In at 2.04 Å (5 O), Mg at 2.06 Å (6 O), In at 2.10 Å (5 O), In at 2.25 Å (6 O)", "Bader_charge_e": -1.36, "electron's_potential_energy_over_the_mean_at_O_eV": 0.08}, "hydrogen_is": "H on metal", "hydrogen": [{"nearest_O_Å": 2.609, "its_metals": "In at 1.89 Å (4 O), In at 1.99 Å (4 O), Mg at 2.25 Å (5 O)", "Bader_charge_e": -0.53}]}, "search": "36 relaxations at neighbouring places, 30 NEBs and 39 saddles", "hops": [{"hop": "from H on metal to a hydroxyl", "saddles_on_the_way": 1, "H_moves_Å": [3.29], "film's_change": {"furthest_move": "O by 0.47 Å", "bonds_broken": "2 In–O", "bonds_made": "2 In–O"}, "saddle": {"its_unstable_mode_moves_most": "H", "hydrogen": [{"nearest_O_Å": 1.453, "its_metals": "In at 2.00 Å (4 O), Mg at 2.08 Å (5 O), In at 2.38 Å (4 O)", "Bader_charge_e": -0.13}], "atoms_within_3.5_Å_of_the_moving_H_xyz": "H 0.00 0.00 0.00; O -0.56 -0.24 -1.32; In -0.21 -0.83 1.81; Mg 1.46 -0.20 -1.47; In 0.83 2.08 0.80; In -2.33 0.60 -0.58; O -2.08 -1.33 0.75; O 1.50 1.83 -1.20; O -1.26 2.36 0.46; O 1.21 -2.22 -1.01; In -0.98 -2.32 -1.06; O -1.37 0.60 2.92; O 3.30 -0.42 -0.55; O 1.64 -0.60 2.92", "imaginary_wavenumber_cm⁻¹": 1225}, "end": {"hydrogen_is": "a hydroxyl", "hydrogen": [{"nearest_O_Å": 0.982, "next_O_Å": 2.05, "between_those_O_Å": 2.86, "nearest_O's_metals": "Mg at 2.08 Å (5 O), In at 2.18 Å (6 O), In at 2.58 Å (6 O), In at 2.58 Å (6 O)", "Bader_charge_e": 0.6}], "trapped_electrons": {"of_the_highest_filled_level": "In with 4 O has 18% (and gains 0.56 e), In with 4 O has 17% (and gains 0.49 e)", "closest_of_those_metals": "In–In at 2.98 Å, against 3.62 in the perfect film"}}, "end_over_the_start_eV": {"r²SCAN": -0.32, "HSE06": -0.44, "DD-PBE0": -0.43, "HISS": -0.28, "HSE06, relaxed": -0.43}, "barrier_eV": {"r²SCAN": 1.21, "HSE06": 1.19, "DD-PBE0": 1.21, "HISS": 1.42, "HSE06, relaxed": 1.2}, "barrier's_range_across_methods": {"eV": 0.23, "percent_of_their_mean": 19}, "repeats": [{"method": "r²SCAN in VASP 6.6.1, with its usual PAW potentials (In_d, Mg_pv, O and H), at 600 eV and at the same k-point and structures. Where a filled level lies within 0.5 eV of the conduction edge, the lower of a singlet and a triplet is taken. A charged cell's PBEsol start warns of BRMIX, as it begins from neutral atoms.", "barrier_eV": 1.22}], "zero-point_change_eV": -0.03, "rates": {"100 °C": {"prefactor_THz": 59.0, "log10_of_the_rate_per_second": {"r²SCAN": -2.6, "HSE06": -2.3, "DD-PBE0": -2.5, "HISS": -5.4, "HSE06, relaxed": -2.4}, "range_in_decades": 3.1, "H's_rate_over_D's": 3.2}, "250 °C": {"prefactor_THz": 26.0, "log10_of_the_rate_per_second": {"r²SCAN": 1.8, "HSE06": 2.0, "DD-PBE0": 1.8, "HISS": -0.3, "HSE06, relaxed": 1.9}, "range_in_decades": 2.2, "H's_rate_over_D's": 2.0}, "400 °C": {"prefactor_THz": 19.0, "log10_of_the_rate_per_second": {"r²SCAN": 4.2, "HSE06": 4.4, "DD-PBE0": 4.2, "HISS": 2.7, "HSE06, relaxed": 4.3}, "range_in_decades": 1.7, "H's_rate_over_D's": 1.7}}}, {"hop": "from H on metal to a hydroxyl", "saddles_on_the_way": 1, "H_moves_Å": [3.05], "film's_change": {"furthest_move": "O by 0.77 Å", "move_over_0.5_Å": "2 O and 1 In", "bonds_broken": "3 In–O and 1 Mg–O", "bonds_made": "3 In–O"}, "saddle": {"its_unstable_mode_moves_most": "H", "hydrogen": [{"nearest_O_Å": 1.371, "next_O_Å": 2.64, "between_those_O_Å": 2.75, "nearest_O's_metals": "In at 2.16 Å (6 O), Mg at 2.16 Å (5 O), In at 2.25 Å (6 O), In at 2.27 Å (5 O)", "its_metals": "In at 1.96 Å (4 O), Mg at 2.13 Å (5 O)", "Bader_charge_e": -0.04}], "atoms_within_3.5_Å_of_the_moving_H_xyz": "H 0.00 0.00 0.00; O 0.26 -0.79 -1.09; In -1.07 0.49 1.57; Mg 0.36 1.29 -1.66; In -1.97 -0.94 -1.33; O 2.32 1.00 -0.77; O -1.63 1.05 -1.96; In 2.24 1.07 1.37; In 1.78 -2.17 -0.45; O 0.78 0.68 2.81; O -2.99 0.09 0.47; O 2.53 -1.08 1.39; O -1.04 -1.39 2.58; O 0.46 -3.11 0.99", "imaginary_wavenumber_cm⁻¹": 1192}, "end": {"hydrogen_is": "a hydroxyl", "hydrogen": [{"nearest_O_Å": 0.978, "next_O_Å": 2.0, "between_those_O_Å": 2.79, "nearest_O's_metals": "Mg at 2.19 Å (5 O), In at 2.25 Å (6 O), In at 2.27 Å (6 O)", "Bader_charge_e": 0.58}], "trapped_electrons": {"of_the_highest_filled_level": "In with 4 O has 17% (and gains 0.51 e), In with 4 O has 17% (and gains 0.54 e)", "closest_of_those_metals": "In–In at 2.96 Å, against 3.62 in the perfect film"}}, "end_over_the_start_eV": {"r²SCAN": 0.47, "HSE06": 0.38, "DD-PBE0": 0.4, "HISS": 0.62, "HSE06, relaxed": 0.39}, "barrier_eV": {"r²SCAN": 1.31, "HSE06": 1.38, "DD-PBE0": 1.4, "HISS": 1.68, "HSE06, relaxed": 1.38}, "barrier's_range_across_methods": {"eV": 0.38, "percent_of_their_mean": 26}, "zero-point_change_eV": -0.08, "rates": {"100 °C": {"prefactor_THz": 1100.0, "log10_of_the_rate_per_second": {"r²SCAN": -2.6, "HSE06": -3.5, "DD-PBE0": -3.8, "HISS": -7.7, "HSE06, relaxed": -3.7}, "range_in_decades": 5.1, "H's_rate_over_D's": 3.2}, "250 °C": {"prefactor_THz": 420.0, "log10_of_the_rate_per_second": {"r²SCAN": 2.0, "HSE06": 1.4, "DD-PBE0": 1.2, "HISS": -1.6, "HSE06, relaxed": 1.3}, "range_in_decades": 3.6, "H's_rate_over_D's": 2.0}, "400 °C": {"prefactor_THz": 290.0, "log10_of_the_rate_per_second": {"r²SCAN": 4.7, "HSE06": 4.2, "DD-PBE0": 4.0, "HISS": 1.9, "HSE06, relaxed": 4.1}, "range_in_decades": 2.8, "H's_rate_over_D's": 1.7}}}, {"hop": "H moves among the metals", "saddles_on_the_way": 1, "H_moves_Å": [2.84], "film's_change": {"furthest_move": "O by 1.98 Å", "move_over_0.5_Å": "5 O and 1 In", "bonds_broken": "7 In–O and 2 Mg–O", "bonds_made": "7 In–O and 2 Mg–O"}, "saddle": {"its_unstable_mode_moves_most": "H", "hydrogen": [{"nearest_O_Å": 2.46, "its_metals": "In at 1.71 Å (3 O), In at 2.26 Å (5 O)", "Bader_charge_e": -0.33}], "atoms_within_3.5_Å_of_the_moving_H_xyz": "H 0.00 0.00 0.00; In 0.50 -0.20 -1.62; In 0.07 1.46 1.72; O 1.65 1.78 0.39; O -2.01 1.15 1.21; O -1.87 -1.85 0.48; O -1.65 -0.14 -2.12; O -0.14 -0.44 2.68; O 1.01 -2.54 0.01; In -2.90 -0.14 -0.30; In 1.25 -1.79 2.04; O 2.71 -0.53 -1.42", "imaginary_wavenumber_cm⁻¹": 92}, "end": {"hydrogen_is": "H on metal", "hydrogen": [{"nearest_O_Å": 2.472, "its_metals": "In at 1.73 Å (4 O), In at 2.05 Å (5 O)", "Bader_charge_e": -0.39}]}, "end_over_the_start_eV": {"r²SCAN": 0.48, "HSE06": 0.29, "DD-PBE0": 0.29, "HISS": 0.13, "HSE06, relaxed": 0.25}, "barrier_eV": {"r²SCAN": 1.68, "HSE06": 1.63, "DD-PBE0": 1.63, "HISS": 1.68, "HSE06, relaxed": 1.63}, "barrier's_range_across_methods": {"eV": 0.05, "percent_of_their_mean": 3}, "zero-point_change_eV": 0.02, "rates": {"100 °C": {"prefactor_THz": 6.7, "log10_of_the_rate_per_second": {"r²SCAN": -9.8, "HSE06": -9.2, "DD-PBE0": -9.2, "HISS": -9.8, "HSE06, relaxed": -9.3}, "range_in_decades": 0.6, "H's_rate_over_D's": 0.9}, "250 °C": {"prefactor_THz": 8.6, "log10_of_the_rate_per_second": {"r²SCAN": -3.2, "HSE06": -2.8, "DD-PBE0": -2.8, "HISS": -3.2, "HSE06, relaxed": -2.8}, "range_in_decades": 0.5, "H's_rate_over_D's": 1.0}, "400 °C": {"prefactor_THz": 9.7, "log10_of_the_rate_per_second": {"r²SCAN": 0.4, "HSE06": 0.8, "DD-PBE0": 0.8, "HISS": 0.4, "HSE06, relaxed": 0.7}, "range_in_decades": 0.4, "H's_rate_over_D's": 1.0}}}]}], "note_on_the_runs": "A run of rough relaxations has up to four, with the time of all and the steps of the longest.", "run_times": ["rough r²SCAN relaxations of a search, in our DFT code, 9 runs (145 atoms): 289 to 1,819 s each on 4 vCPUs (AMD EPYC, Intel Xeon).", "rough r²SCAN bands, with their saddles and descents, in our DFT code, 30 runs (145 atoms): 216 to 6,990 s each on 4 vCPUs (AMD EPYC, Intel Xeon).", "r²SCAN saddle search and single point, in our DFT code, 3 runs (145 atoms): 198 to 582 s each on 8 vCPUs (AMD EPYC, Intel Xeon).", "single points in HSE06, DD-PBE0, HISS, with the search for lower states, in our DFT code, 5 runs (145 atoms): 36 to 47 s each on one H100.", "HSE06 saddle search and single point, in our DFT code, 2 runs (145 atoms): 28 to 30 s each on one H100.", "r²SCAN relaxation and single point, in our DFT code, 3 runs (145 atoms): 160 to 484 s each on 8 vCPUs (AMD EPYC, Intel Xeon).", "HSE06 relaxation and single point, in our DFT code (145 atoms): 382 s on 16 vCPUs (AMD EPYC).", "the whole cell's rough r²SCAN force constants, by finite differences, in our DFT code, 4 runs (145 atoms): 150 to 184 s each on one H100.", "single points in HSE06, DD-PBE0, HISS, with the search for lower states, in our DFT code (145 atoms): 994 s on 16 vCPUs (AMD EPYC).", "HSE06 saddle search and single point, in our DFT code (145 atoms): 633 s on 16 vCPUs (AMD EPYC).", "HSE06 relaxation and single point, in our DFT code, 2 runs (145 atoms): 21 to 22 s each on one H100."]}